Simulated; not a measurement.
{"formula": "CsSb4Cl13", "space_group": "I-4", "property": "Bader charges", "method": {"name": "r²SCAN+rVV10, with Bader's analysis of the density", "program": "our DFT code", "known_error": "In our tests on over 100 crystals, our DFT code's and VASP's mean charges of an element differed by 0.01 e in the median, and by about 0.3 e at most, in perchlorates, where our DFT code's match a calculation with all the electrons."}, "notes": ["Sites are numbered by element in the order of the structure's list, and are given only where an element's atoms differ by 0.05 e or more.", "A Bader charge is not an oxidation state: in a salt it's usually smaller, and in an alloy it also counts how the atoms share the space.", "Our own script averages the atoms' charges, and gives any maximum of the density on a bond between two like atoms of a non-metal or metalloid to those atoms.", "The values leave out spin–orbit coupling.", "The remaining notes are on the crystal's structure and ground state.", "The gap of a halide in r²SCAN+rVV10 is typically 25 to 35% too narrow, by our tests."], "structure": {"cell": {"a": 11.37, "c": 8.215}, "sites": [["Cs", "2a", 0, 0, 0], ["Sb", "8g", 0.0127, 0.3039, 0.4873], ["Cl", "2c", 0, 0.5, 0.25], ["Cl", "8g", 0.0618, 0.6591, 0.9089], ["Cl", "8g", 0.0913, 0.1454, 0.6577], ["Cl", "8g", 0.1315, 0.2326, 0.2703]], "relaxed_in": "r²SCAN+rVV10", "starting_structure": "a guess, made by putting other elements into another crystal's structure, and relaxing or resizing it with learned potentials"}, "values": {"mean_charges_e": {"Cs": 0.9, "Sb": 1.69, "Cl": -0.59}, "charges_of_unlike_sites_e": {"Cl1": -0.65, "Cl2": -0.58, "Cl3": -0.6, "Cl4": -0.57}, "mean_basin_volumes_Å3": {"Cs": 38.5, "Sb": 22.3, "Cl": 30.4}}, "ground_state": {"method": "r²SCAN+rVV10", "program": "our DFT code", "energy_above_hull_meV_per_atom": 0, "magnetic_order": "none"}, "run_times": {"this_property": ["Our DFT code, r²SCAN+rVV10 single point with Bader charges (18 atoms, 96 k-points): 34 s on 16 vCPUs (Intel Xeon)."]}}